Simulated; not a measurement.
{"material": "Immm Li₂PdO₂(001) on Fm-3m PbSe(111)", "family": "junctions of semiconductors and insulators", "design": {"substrate": "PbSe", "film": "Li2PdO2", "fit": 1}, "method": "One abrupt interface between two stoichiometric slabs in vacuum, at 0 K, with the film strained to the substrate. Indices are on the axes of each space group's standard setting. Each crystal was relaxed beforehand in r²SCAN+rVV10 in VASP. The learned potential PET-MAD ranked its faces and endings, and with D3 chose the arrangement, and but for magnetic metals and some other magnets set the film's thinning and inner displacements and each slab's far face, which DFT holds as they are. r²SCAN+rVV10 in our DFT code (PAW, 480 eV, dipole correction) relaxed up to 6 Å on each side of the interface, and the same atoms of each slab alone, for up to three pairs of endings. The values are those of the pair with the highest work of separation less the cost of its two cuts, which is the potential's less what the bare slabs gain in DFT. Band edges are those of the unstrained bulk crystals in HSE06, plus any spin–orbit shift, lined up by the atoms' potentials in each slab's middle, and followed to the interface along any field there. The spin–orbit shifts of PbSe are HSE06's own, on that build. They're how far the whole zone's edges move, against the mean potential, when the coupling is turned on. The spin–orbit shifts of Li₂PdO₂ are from r²SCAN in VASP.", "check_against_measurements": {"summary": "The valence offsets were compared with published measurements on 103 pairs, whatever face was measured, and the conduction offsets on 40, many of them derived from measured gaps. They were 0.91 and 0.93 eV off (root mean square). Half of the valence offsets were within 0.38 eV, but 19 missed by over 1 eV, and the worst by 3.9 eV. Sorted afterwards, those with a face that is said to be made neutral by a partly filled plane, or with a warning of a field, did no better than predicting no change, and those with a gap of over 6 eV were about 1.2 eV off. The work and the dipole are unchecked. About a fifth of the library was added after this comparison: most of its magnets, ordered alloys and semimetals, every crystal of over 24 atoms, and those with Pr, Nd or a noble gas.", "properties": {"valence offset": {"bar": "missed, with a mean error in a change of 0.92 eV, against a bar of 0.35 and 1.76 for predicting no change", "least_change_taken_as_resolved": "0.95 eV"}, "conduction offset": {"bar": "missed, with a mean error in a change of 0.70 eV, against a bar of 0.35 and 1.42 for predicting no change", "least_change_taken_as_resolved": "0.95 eV"}}}, "known_limit": "Our DFT code often warns that a k-mesh, which is shifted off Γ, lacks the crystal's symmetry. For 107 bulk crystals with that warning, the HSE06 gaps were within 0.1 eV of VASP's. Its effect on the slabs is untested.", "warnings": ["Nothing tests how far the two crystals would react in time, or whether this interface could be grown. Other faces, endings or oxygen contents can give very different values."], "caution": "Some of these results are doubtful; see the notes after them.", "substrate": {"formula": "PbSe", "space_group": "Fm-3m", "lattice_lengths_A": [6.145, 6.145, 6.145], "face": "(111)", "cells_in_the_ending": 2, "outer_planes_before_relaxing": "Pb, Se₂ at 1.8 Å", "on_the_relaxed_bare_face": "each element's outermost atom lies at a depth of 0.0 Å for Pb and 1.3 Å for Se", "hse06_gap_eV": 0.15, "r2scan_rvv10_gap_without_spin_orbit_coupling_eV": 0.57, "spin_orbit_coupling_included": true, "bare_ionisation_energy_eV": 4.08, "bare_electron_affinity_eV": 3.93}, "film": {"formula": "Li2PdO2", "space_group": "Immm", "lattice_lengths_A": [2.988, 3.732, 9.159], "face": "(001)", "cells_in_the_ending": 1, "outer_planes_before_relaxing": "Li, O at 0.4 Å, Pd at 1.8 Å", "on_the_relaxed_bare_face": "each element's outermost atom lies at a depth of 0.0 Å for Li, 0.1 Å for O and 1.5 Å for Pd", "note": "The lattice lengths are the unstrained crystal's, and the bare levels the strained film's.", "hse06_gap_eV": 3.21, "r2scan_rvv10_gap_without_spin_orbit_coupling_eV": 1.61, "spin_orbit_coupling_included": true, "bare_ionisation_energy_eV": 5.09, "bare_electron_affinity_eV": 1.89}, "fit": "6 cells of Li₂PdO₂(001) on 4 of PbSe(111), with [010] along [11-2], in 65.4 Å² and 206 atoms; the film is strained by +0.8% and −3.1% in the plane and +1.5% along its normal", "values": {"valence_offset_eV": -1.41, "conduction_offset_eV": 1.64, "work_of_separation_J_per_m2": 0.42, "shortest_distance_across_A": 2.48, "interface_dipole_eV": -0.4, "alignment": "straddling (type I), with the lower conduction edge in PbSe and the higher valence edge in PbSe"}, "standard_errors": {}, "definitions": {"valence_offset_eV": "The film's valence edge less the substrate's.", "conduction_offset_eV": "The film's conduction edge less the substrate's.", "work_of_separation_J_per_m2": "The energy to part the interface into two relaxed slabs, with the film still strained.", "shortest_distance_across_A": "The shortest distance between an atom of the substrate and one of the film.", "interface_dipole_eV": "How far joining raises the film's levels against the substrate's, from where a common vacuum level puts them."}, "search": ["the learned potential PET-MAD, with D3's dispersion, relaxed 32 placings, and has a work of separation of 0.49 J/m² for this one", "PbSe(111) is made neutral by a partly filled outer plane, and ends, before relaxing and in 2 cells of its face, in Pb, Se₂ at 1.8 Å", "Li₂PdO₂ ends, before relaxing and in one cell of its face, in Li, O at 0.4 Å, Pd at 1.8 Å"], "other_endings": [], "bonding": "shortest distance across 2.48 Å (O–Pb, the film's atom first); contacts within 1.17 times their covalent radii and 0.7 Å of both atoms' shortest: O–Pb 1.5 per nm² at 2.48 Å, Li–Se 4.6 per nm² at 2.75–2.88 Å, Li–Pb 4.6 per nm² at 2.79–2.89 Å", "structure": {"cell_A": [[-6.518, -3.763, 0.0], [4.345, -7.526, 0.0], [0.0, 0.0, 61.44]], "symbols": "Pb Se Se Pb Pb Se Se Pb Pb Se Se Pb Pb Se Se Pb Pb Se Se Pb Pb Se Se Pb Pb Se Se Pb Pb Se Se Pb Pb Se Se Pb Pb Se Se Pb Pb Se Se Pb Pb Se Se Pb Pb Se Se Pb Pb Se Se Pb Li O Pd O Li Li O Pd O Li Li O Pd O Li Li O Pd O Li Li O Pd O Li Li O Pd O Li Li O Pd O Li Li O Pd O Li Li O Pd O Li Li O Pd O Li Li O Pd O Li Li O Pd O Li Li O Pd O Li Li O Pd O Li Li O Pd O Li Li O Pd O Li Li O Pd O Li Li O Pd O Li Li O Pd O Li Li O Pd O Li Li O Pd O Li Li O Pd O Li Li O Pd O Li Li O Pd O Li Li O Pd O Li Li O Pd O Li Li O Pd O Li Li O Pd O Li Li O Pd O Li Li O Pd O Li", "substrate_atoms": 56, "positions_from_the_learned_potential_A": [[-0.1, -5.08, 6.86], [-2.11, -6.23, 8.35], [-0.09, -2.56, 8.23], [2.16, -3.78, 10.17], [-2.23, -3.79, 10.03], [0.05, -4.98, 11.93], [-4.4, -5.05, 11.86], [-2.17, -6.27, 13.67], [-0.0, -2.51, 13.67], [2.17, -3.76, 15.44], [-2.17, -3.76, 15.44], [-0.0, -5.02, 17.22], [-4.35, -5.02, 17.22], [-2.17, -6.27, 18.99], [-0.0, -2.51, 18.99], [2.17, -3.76, 20.76], [-2.17, -3.76, 20.76], [-0.0, -5.02, 22.54], [-4.35, -5.02, 22.54], [-2.17, -6.27, 24.31], [-0.0, -2.51, 24.31], [-4.34, -7.53, 26.0], [-2.2, -3.78, 26.1], [0.05, -4.97, 28.02], [-4.32, -5.02, 27.76], [-2.19, -6.25, 29.48], [-0.04, -2.5, 29.96], [-2.21, -3.75, 31.02], [-2.28, -1.32, 6.86], [0.06, -9.99, 8.35], [2.08, -6.32, 8.23], [-0.01, -0.01, 10.17], [-0.06, -7.55, 10.03], [2.23, -8.75, 11.93], [-2.22, -8.81, 11.86], [-0.0, -10.03, 13.67], [2.17, -6.27, 13.67], [-0.0, -0.0, 15.44], [-0.0, -7.53, 15.44], [2.17, -8.78, 17.22], [-2.17, -8.78, 17.22], [-0.0, -10.03, 18.99], [2.17, -6.27, 18.99], [-0.0, -0.0, 20.76], [-0.0, -7.53, 20.76], [2.17, -8.78, 22.54], [-2.17, -8.78, 22.54], [-4.35, -2.51, 24.31], [2.17, -6.27, 24.31], [-2.15, -11.28, 26.02], [-0.01, -7.52, 26.14], [2.23, -8.75, 27.99], [-2.18, -8.78, 27.77], [-4.36, -2.55, 29.4], [2.12, -6.29, 29.8], [-0.05, -7.59, 30.93], [0.78, -3.6, 54.58], [-4.11, -6.42, 54.46], [-4.84, -5.17, 53.08], [-0.86, -4.55, 51.64], [0.77, -3.61, 51.19], [-4.84, -5.18, 50.28], [0.05, -2.36, 49.84], [0.77, -3.61, 48.42], [0.04, -2.36, 47.0], [-1.59, -3.3, 46.56], [0.77, -3.61, 45.63], [-4.12, -6.43, 45.19], [-4.84, -5.18, 43.77], [-0.86, -4.55, 42.36], [0.77, -3.61, 41.92], [-3.4, -7.69, 40.99], [1.49, -4.86, 40.55], [0.77, -3.61, 39.13], [0.02, -2.37, 37.71], [-1.6, -3.31, 37.26], [0.76, -3.61, 36.37], [-4.15, -6.45, 35.93], [-4.89, -5.2, 34.48], [-0.78, -4.52, 33.03], [0.85, -3.54, 32.46], [-2.48, -5.48, 54.58], [-0.85, -4.54, 54.46], [-1.58, -3.29, 53.08], [-4.12, -6.43, 51.64], [-2.49, -5.49, 51.19], [-1.58, -3.3, 50.28], [-3.21, -4.24, 49.84], [-2.49, -5.49, 48.42], [-3.21, -4.24, 47.0], [-4.84, -5.18, 46.56], [-2.49, -5.49, 45.63], [-0.86, -4.55, 45.19], [-1.58, -3.3, 43.77], [-4.12, -6.43, 42.36], [-2.49, -5.49, 41.92], [-0.14, -5.81, 40.99], [-1.77, -6.75, 40.55], [-2.49, -5.49, 39.13], [-3.22, -4.24, 37.71], [-4.86, -5.19, 37.27], [-2.51, -5.51, 36.37], [-0.89, -4.55, 35.87], [-1.56, -3.28, 34.44], [-4.13, -6.45, 33.11], [-2.47, -5.6, 33.19], [2.23, -6.11, 54.58], [-2.66, -8.93, 54.46], [-3.39, -7.68, 53.08], [0.59, -7.06, 51.64], [2.22, -6.12, 51.19], [-3.4, -7.69, 50.28], [1.49, -4.87, 49.84], [2.22, -6.12, 48.42], [1.49, -4.87, 47.0], [-0.14, -5.81, 46.56], [2.22, -6.12, 45.63], [-2.67, -8.94, 45.19], [-3.39, -7.69, 43.77], [0.59, -7.06, 42.36], [2.22, -6.12, 41.92], [-1.95, -10.2, 40.99], [2.94, -7.37, 40.55], [2.22, -6.12, 39.13], [1.49, -4.86, 37.71], [-0.13, -5.79, 37.27], [2.26, -6.1, 36.38], [-2.63, -8.92, 35.93], [-3.38, -7.67, 34.5], [0.86, -6.9, 33.1], [2.5, -5.99, 32.52], [-1.03, -7.99, 54.58], [0.6, -7.05, 54.46], [-0.13, -5.8, 53.08], [-2.67, -8.94, 51.64], [-1.04, -8.0, 51.19], [-0.14, -5.81, 50.28], [-1.77, -6.75, 49.84], [-1.04, -8.0, 48.42], [-1.77, -6.75, 47.0], [-3.4, -7.69, 46.56], [-1.04, -8.0, 45.63], [0.59, -7.06, 45.19], [-0.14, -5.81, 43.77], [-2.67, -8.94, 42.36], [-1.04, -8.0, 41.92], [1.31, -8.31, 40.99], [-0.32, -9.25, 40.55], [-1.04, -8.0, 39.13], [-1.75, -6.74, 37.71], [-3.39, -7.68, 37.27], [-1.02, -7.99, 36.42], [0.64, -7.04, 35.89], [-0.02, -5.73, 34.47], [-2.51, -8.85, 33.12], [-0.95, -7.94, 33.56], [-0.67, -1.09, 54.58], [-5.56, -3.92, 54.46], [-1.94, -10.19, 53.08], [-2.31, -2.04, 51.64], [-0.68, -1.1, 51.19], [-1.95, -10.2, 50.28], [2.94, -7.37, 49.84], [-0.68, -1.1, 48.42], [2.94, -7.37, 47.0], [1.31, -8.31, 46.56], [-0.68, -1.1, 45.63], [-5.57, -3.92, 45.19], [-1.95, -10.2, 43.77], [-2.31, -2.04, 42.36], [-0.68, -1.1, 41.92], [-4.84, -5.18, 40.99], [0.04, -2.36, 40.55], [-0.68, -1.1, 39.13], [2.94, -7.38, 37.71], [1.32, -8.32, 37.26], [-0.69, -1.12, 36.37], [-5.61, -3.95, 35.92], [-1.93, -10.19, 34.49], [-2.25, -2.0, 33.02], [-0.57, -1.11, 32.45], [-3.93, -2.98, 54.58], [-2.3, -2.03, 54.46], [1.32, -8.31, 53.08], [-5.57, -3.92, 51.64], [-3.94, -2.98, 51.19], [1.31, -8.32, 50.28], [-0.32, -9.26, 49.84], [-3.94, -2.98, 48.42], [-0.32, -9.26, 47.0], [-1.95, -10.2, 46.56], [-3.94, -2.98, 45.63], [-2.31, -2.04, 45.19], [1.31, -8.31, 43.77], [-5.57, -3.92, 42.36], [-3.94, -2.98, 41.92], [-1.59, -3.3, 40.99], [-3.21, -4.24, 40.55], [-3.94, -2.98, 39.13], [-0.31, -9.25, 37.71], [-1.95, -10.2, 37.28], [-3.96, -3.01, 36.36], [-2.33, -2.07, 35.86], [1.43, -8.26, 34.46], [-5.6, -3.93, 33.1], [-4.02, -2.94, 33.16]], "relaxed_positions_A": [[-0.1, -5.08, 6.86], [-2.11, -6.23, 8.35], [-0.09, -2.56, 8.23], [2.16, -3.78, 10.17], [-2.23, -3.79, 10.03], [0.05, -4.98, 11.93], [-4.4, -5.05, 11.86], [-2.17, -6.27, 13.67], [0.0, -2.51, 13.67], [2.17, -3.76, 15.44], [-2.17, -3.76, 15.44], [0.0, -5.02, 17.22], [-4.35, -5.02, 17.22], [-2.17, -6.27, 18.99], [0.0, -2.51, 18.99], [2.17, -3.76, 20.76], [-2.17, -3.76, 20.76], [0.0, -5.02, 22.54], [-4.35, -5.02, 22.54], [-2.17, -6.27, 24.31], [0.0, -2.51, 24.31], [-4.36, -7.54, 26.03], [-2.2, -3.78, 26.11], [0.05, -4.98, 27.98], [-4.34, -5.02, 27.75], [-2.22, -6.27, 29.49], [-0.03, -2.5, 29.94], [-2.21, -3.75, 30.98], [-2.28, -1.32, 6.86], [0.06, -9.99, 8.35], [2.08, -6.32, 8.23], [-0.01, -0.01, 10.17], [-0.06, -7.55, 10.03], [2.23, -8.75, 11.93], [-2.22, -8.81, 11.86], [0.0, -10.03, 13.67], [2.17, -6.27, 13.67], [0.0, 0.0, 15.44], [0.0, -7.53, 15.44], [2.17, -8.78, 17.22], [-2.17, -8.78, 17.22], [0.0, -10.03, 18.99], [2.17, -6.27, 18.99], [0.0, 0.0, 20.76], [0.0, -7.53, 20.76], [2.17, -8.78, 22.54], [-2.17, -8.78, 22.54], [-4.35, -2.51, 24.31], [2.17, -6.27, 24.31], [-2.18, -11.29, 26.04], [0.0, -7.52, 26.15], [2.22, -8.75, 27.96], [-2.19, -8.79, 27.77], [-4.39, -2.56, 29.44], [2.13, -6.3, 29.78], [-0.06, -7.58, 30.89], [0.79, -3.6, 54.61], [-4.1, -6.42, 54.49], [-4.83, -5.17, 53.1], [-0.85, -4.55, 51.67], [0.77, -3.61, 51.21], [-4.84, -5.18, 50.3], [0.05, -2.36, 49.86], [0.78, -3.61, 48.44], [0.05, -2.36, 47.03], [-1.58, -3.3, 46.59], [0.77, -3.61, 45.66], [-4.11, -6.43, 45.22], [-4.84, -5.18, 43.8], [-0.86, -4.55, 42.38], [0.77, -3.61, 41.94], [-3.39, -7.69, 41.01], [1.5, -4.86, 40.57], [0.78, -3.61, 39.15], [0.03, -2.37, 37.73], [-1.59, -3.3, 37.27], [0.77, -3.6, 36.38], [-4.14, -6.44, 35.94], [-4.88, -5.2, 34.49], [-0.78, -4.52, 33.03], [0.85, -3.54, 32.42], [-2.47, -5.48, 54.61], [-0.84, -4.54, 54.49], [-1.57, -3.29, 53.1], [-4.11, -6.43, 51.67], [-2.48, -5.49, 51.21], [-1.58, -3.3, 50.3], [-3.21, -4.24, 49.86], [-2.48, -5.49, 48.44], [-3.21, -4.24, 47.03], [-4.84, -5.18, 46.59], [-2.48, -5.49, 45.66], [-0.85, -4.55, 45.22], [-1.58, -3.3, 43.8], [-4.11, -6.43, 42.38], [-2.48, -5.49, 41.94], [-0.13, -5.8, 41.01], [-1.76, -6.74, 40.57], [-2.48, -5.49, 39.15], [-3.21, -4.24, 37.73], [-4.85, -5.18, 37.28], [-2.5, -5.5, 36.36], [-0.87, -4.54, 35.88], [-1.55, -3.28, 34.44], [-4.14, -6.46, 33.12], [-2.47, -5.6, 33.12], [2.23, -6.11, 54.61], [-2.65, -8.93, 54.49], [-3.38, -7.68, 53.1], [0.59, -7.06, 51.67], [2.22, -6.12, 51.21], [-3.39, -7.69, 50.3], [1.5, -4.86, 49.86], [2.22, -6.12, 48.44], [1.5, -4.86, 47.03], [-0.13, -5.8, 46.59], [2.22, -6.12, 45.66], [-2.66, -8.94, 45.22], [-3.39, -7.69, 43.8], [0.59, -7.06, 42.38], [2.22, -6.12, 41.94], [-1.94, -10.19, 41.01], [2.95, -7.37, 40.57], [2.22, -6.12, 39.15], [1.5, -4.86, 37.73], [-0.12, -5.79, 37.27], [2.26, -6.1, 36.39], [-2.63, -8.92, 35.95], [-3.39, -7.69, 34.51], [0.83, -6.92, 33.1], [2.47, -6.0, 32.49], [-1.03, -7.99, 54.61], [0.6, -7.05, 54.49], [-0.13, -5.8, 53.1], [-2.67, -8.94, 51.67], [-1.04, -8.0, 51.21], [-0.13, -5.81, 50.3], [-1.76, -6.75, 49.86], [-1.04, -8.0, 48.44], [-1.76, -6.75, 47.03], [-3.39, -7.69, 46.59], [-1.04, -8.0, 45.66], [0.59, -7.06, 45.22], [-0.13, -5.8, 43.8], [-2.67, -8.94, 42.38], [-1.04, -8.0, 41.94], [1.32, -8.31, 41.01], [-0.31, -9.25, 40.57], [-1.04, -8.0, 39.15], [-1.75, -6.73, 37.73], [-3.39, -7.68, 37.29], [-1.01, -7.99, 36.41], [0.64, -7.03, 35.9], [-0.02, -5.73, 34.47], [-2.54, -8.87, 33.13], [-0.96, -7.95, 33.51], [-0.66, -1.09, 54.61], [-5.55, -3.91, 54.49], [-1.94, -10.19, 53.1], [-2.3, -2.04, 51.67], [-0.67, -1.1, 51.21], [-1.94, -10.2, 50.3], [2.95, -7.37, 49.86], [-0.67, -1.1, 48.44], [2.95, -7.37, 47.03], [1.32, -8.31, 46.59], [-0.67, -1.1, 45.66], [-5.56, -3.92, 45.22], [-1.94, -10.19, 43.8], [-2.3, -2.04, 42.38], [-0.67, -1.1, 41.94], [-4.84, -5.18, 41.01], [0.05, -2.35, 40.57], [-0.67, -1.1, 39.15], [2.95, -7.38, 37.73], [1.33, -8.32, 37.27], [-0.68, -1.12, 36.37], [-5.59, -3.94, 35.94], [-1.94, -10.2, 34.51], [-2.25, -2.0, 33.02], [-0.58, -1.1, 32.41], [-3.92, -2.97, 54.61], [-2.29, -2.03, 54.49], [1.32, -8.31, 53.1], [-5.56, -3.92, 51.67], [-3.93, -2.98, 51.21], [1.32, -8.31, 50.3], [-0.31, -9.25, 49.86], [-3.93, -2.98, 48.44], [-0.31, -9.25, 47.03], [-1.94, -10.19, 46.59], [-3.93, -2.98, 45.66], [-2.3, -2.04, 45.22], [1.32, -8.31, 43.8], [-5.56, -3.92, 42.38], [-3.93, -2.98, 41.94], [-1.58, -3.3, 41.01], [-3.21, -4.24, 40.57], [-3.93, -2.98, 39.15], [-0.3, -9.25, 37.73], [-1.93, -10.2, 37.29], [-3.95, -3.0, 36.35], [-2.31, -2.06, 35.88], [1.43, -8.26, 34.46], [-5.61, -3.94, 33.11], [-4.03, -2.94, 33.07]], "largest_force_eV_per_A": 0.028}, "notes_on_the_results": {"warnings": ["PbSe's bare levels, and so the dipole, are those of its partly filled plane, and may be far from a real surface's. So may the line-up, where the crystals hardly bond.", "Spin–orbit coupling may close or invert PbSe's gap, so its edges may be out by a few tenths of an eV.", "The comparison with measurements had no search of the whole zone, and took every spin–orbit shift from r²SCAN, so it doesn't test how the edges of PbSe and Li₂PdO₂ are found here."]}, "run_times": ["structure search with the learned potential PET-MAD and D3 (206 atoms): 326 s on 16 vCPUs (AMD EPYC).", "r²SCAN+rVV10 potentials and edges of a bulk crystal in our DFT code, 2 runs (2 to 5 atoms): 4 to 11 s each on 16 vCPUs (AMD EPYC, Intel Xeon).", "HSE06 band edges of a bulk crystal in our DFT code, 2 runs (2 to 5 atoms): 6 s each on 16 vCPUs (AMD EPYC).", "r²SCAN+rVV10 relaxation of a slab in our DFT code, 3 runs (56 to 206 atoms): 59 to 653 s each on 16 vCPUs (Intel Xeon).", "r²SCAN+rVV10 single point of a slab in our DFT code (206 atoms): 355 s on 60 vCPUs (Intel Xeon).", "r²SCAN+rVV10 single point of a slab in our DFT code, 2 runs (56 to 150 atoms): 174 to 185 s each on 16 vCPUs (Intel Xeon).", "HSE06 band edges of PbSe, at listed points and over the zone, in our DFT code (2 atoms): 9 s on 16 vCPUs (Intel Xeon).", "HSE06 band edges of PbSe over the zone, without and with spin–orbit coupling, each started from r²SCAN, in our DFT code (2 atoms): 41 s on 16 vCPUs (Intel Xeon).", "HSE06 band edges of Li₂PdO₂, at listed points and over the zone, in our DFT code (5 atoms): 8 s on 16 vCPUs (Intel Xeon)."]}